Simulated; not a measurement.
{"property": "segregation of a dopant, solute or vacancy to a planar fault", "host": "InN", "host_structure": "wurtzite", "fault": "inversion domain boundary of the type IDB* on (1 0 -1 0)", "guest": "S on a site of N, at a charge of +1", "series": ["Guests on sites of N at the inversion domain boundary of the type IDB* on (1 0 -1 0) in wurtzite InN"], "definition": "A segregation energy is that of the cell with the guest at a site, less that with it at the reference, 8.2 Å from the fault's middle. A negative one means that the fault binds the guest. The two elements change places across the boundary, and one side is shifted by c/2, so that as built no like atoms bond. The cell has a uniform background of opposite charge, and no free carriers. The record is for this charge alone, which needn't be the stable one.", "method": "r²SCAN, with plane waves and PAW, in a fixed periodic cell of 288 sites, in which the faults lie 18 Å apart and the guest 10.6 Å from its images. The learned potential PET-MAD, which knows no charge, relaxed 24 starts, with the guest or its neighbours pushed off each site. r²SCAN relaxed every atom, from each ideal site, shaken and without symmetry. The plane waves faded out smoothly about a cutoff of 510 eV, with Gaussian smearing of 0.01 eV, and energies are taken to zero width. The k-mesh was 2×2×1, shifted off Γ. The DFT code's search for lower electronic states ran on each final structure, and included magnetic ones. HSE06 and PBEsol repeated the main sites as single points on r²SCAN's structures, at 480 and 480 eV. The structures were scaled by 0.998 for PBEsol, which brings the pure host to that functional's own volume. There is no spin–orbit coupling, and no vibration or temperature. Neighbours are listed out to 2.64 Å, or to 1.22 times the nearest one's distance if that is more.", "known_errors": "No segregation energy has been checked against a measurement. Wider or longer cells moved ten guests' energies by 0.003 eV (3%) on average, and at most by 0.019. A search with about three times the starts, and harder shakes, changed one of 32 cases drawn at random by over 0.01 eV: an interstitial H, by 0.08. None of those guests had a lone pair.", "segregation_energy_on_the_site_nearest_the_fault's_middle_eV": {"r2SCAN": -0.024, "HSE06": 0.0, "PBEsol": -0.026}, "agreement": "A method is within 0.01 of zero, so the sign is unsure. They span 0.026, or 156% of their mean size.", "lowest_site_near_the_fault": {"height_ang": -4.13, "segregation_energy_eV": {"r2SCAN": -0.047, "HSE06": -0.049, "PBEsol": -0.043}}, "sites": [{"height_ang": -1.08, "segregation_energy_eV": {"r2SCAN": -0.024, "HSE06": 0.0, "PBEsol": -0.026}, "r2SCAN": {"without_the_guest": {"neighbours_ang": "2 In at 2.141, 1 In at 2.161, 1 In at 2.207", "bader_charge_e": -1.56}, "neighbours_ang": "2 In at 2.463, 1 In at 2.491, 1 In at 2.595", "move_off_the_site_ang": 0.12, "bader_charge_e": -1.08, "gap_on_a_mesh_that_misses_the_band_edges_eV": 1.12}}, {"height_ang": -2.08, "segregation_energy_eV": {"r2SCAN": 0.16, "HSE06": 0.164, "PBEsol": 0.149}, "r2SCAN": {"without_the_guest": {"neighbours_ang": "2 In at 2.145, 2 In at 2.166", "bader_charge_e": -1.55}, "neighbours_ang": "2 In at 2.467, 2 In at 2.509", "move_off_the_site_ang": 0.03, "bader_charge_e": -1.05, "gap_on_a_mesh_that_misses_the_band_edges_eV": 1.11}}, {"height_ang": -4.13, "segregation_energy_eV": {"r2SCAN": -0.047, "HSE06": -0.049, "PBEsol": -0.043}, "r2SCAN": {"without_the_guest": {"neighbours_ang": "2 In at 2.160, 2 In at 2.167", "bader_charge_e": -1.55}, "neighbours_ang": "2 In at 2.486, 2 In at 2.514", "move_off_the_site_ang": 0.04, "bader_charge_e": -1.06, "gap_on_a_mesh_that_misses_the_band_edges_eV": 1.12}}, {"height_ang": -5.15, "segregation_energy_eV": {"r2SCAN": 0.014}, "r2SCAN": {"without_the_guest": {"neighbours_ang": "3 In at 2.160, 1 In at 2.171", "bader_charge_e": -1.55}, "neighbours_ang": "2 In at 2.486, 1 In at 2.500, 1 In at 2.515", "move_off_the_site_ang": 0.02, "bader_charge_e": -1.06, "gap_on_a_mesh_that_misses_the_band_edges_eV": 1.12}}, {"height_ang": -7.2, "segregation_energy_eV": {"r2SCAN": -0.009}, "r2SCAN": {"without_the_guest": {"neighbours_ang": "3 In at 2.162, 1 In at 2.170", "bader_charge_e": -1.55}, "neighbours_ang": "2 In at 2.487, 1 In at 2.501, 1 In at 2.514", "move_off_the_site_ang": 0.02, "bader_charge_e": -1.06, "gap_on_a_mesh_that_misses_the_band_edges_eV": 1.14}}, {"height_ang": -8.22, "role": "the reference", "stands_at_eV": 0.0, "r2SCAN": {"without_the_guest": {"neighbours_ang": "3 In at 2.161, 1 In at 2.171", "bader_charge_e": -1.55}, "neighbours_ang": "2 In at 2.487, 1 In at 2.499, 1 In at 2.515", "move_off_the_site_ang": 0.02, "bader_charge_e": -1.06, "gap_on_a_mesh_that_misses_the_band_edges_eV": 1.14}}], "clean_fault_r2SCAN": {"energy_mJ_per_m2": 209, "expansion_along_the_normal_ang": 0.058, "volume_for_each_site_ang3": 15.64}, "perfect_crystal_r2SCAN": {"space_group": "P6_3mc (186)", "unstrained_cell_to_which_the_indices_refer": {"a_ang": 3.548, "b_ang": 3.548, "c_ang": 5.722, "alpha": 90.0, "beta": 90.0, "gamma": 120.0}, "bulk_modulus_at_fixed_shape_and_sites_GPa": 140, "unstrained_gap_eV": 0.08}, "structures_r2SCAN": {"about": "The atoms are those nearest the guest, in Å from it, with z along the fault's normal.", "cell_ang": [[10.643, 0.0, 0.0], [0.0, 11.444, 0.0], [0.0, 0.0, 36.984]], "at_a_height_of_-1.08_ang": ["S 0.000 0.000 0.000", "In -2.039 -0.686 -1.200", "In 2.039 -0.686 -1.200", "In 0.000 0.233 2.481", "In 0.000 2.595 0.056", "N 0.000 2.386 2.191", "In 0.000 -3.390 -0.048", "N -1.804 -2.805 -1.076", "N 1.803 -2.805 -1.076", "N 3.577 0.130 -0.015", "N -3.578 0.130 -0.015", "N -1.802 0.120 -3.147", "N 1.801 0.120 -3.147", "N 1.778 3.024 -1.027", "N -1.778 3.024 -1.028", "N -1.809 -0.557 3.218", "N 1.809 -0.557 3.218", "N 0.000 -3.391 2.113"], "at_the_reference": ["S 0.000 0.000 0.000", "In 2.015 -0.821 1.204", "In -2.015 -0.821 1.204", "In 0.001 -0.822 -2.360", "In 0.000 2.515 0.017", "In 0.000 -3.550 0.014", "N 0.001 2.905 -2.074", "N 3.575 -0.010 0.009", "N -3.575 -0.010 0.009", "N -1.805 2.908 1.069", "N 1.806 2.908 1.069", "N 0.001 -2.941 -2.069", "N 1.798 -2.943 1.066", "N -1.797 -2.943 1.066", "N -1.805 -0.012 -3.125", "N 1.807 -0.012 -3.125", "N 1.801 -0.010 3.153", "N -1.802 -0.010 3.153"]}, "run_times": ["r²SCAN relaxation of the perfect crystal, in the DFT code (4 atoms): 14 s on 8 vCPUs (AMD EPYC).", "a search of a boundary's structures on the learned potential PET-MAD (48 atoms): 53 s on 16 vCPUs (AMD EPYC).", "r²SCAN relaxation of a fault, with single points of it and of the perfect crystal, in the DFT code (48 atoms): 321 s on 16 vCPUs (AMD EPYC).", "a search of a guest's sites and forms on the learned potential PET-MAD (288 atoms): 277 s on 16 vCPUs (AMD EPYC).", "r²SCAN runs of the wide cell without a guest, in the DFT code, 2 runs (288 atoms): 35 to 540 s each on 16 vCPUs (Intel Xeon).", "r²SCAN relaxation and single point of a guest at one site, in the DFT code, 4 runs (288 atoms): 31 to 32 s each on one H100.", "r²SCAN relaxation and single point of a guest at one site, in the DFT code, 2 runs (288 atoms): 1,187 to 3,891 s each on 16 vCPUs (AMD EPYC, Intel Xeon).", "HSE06 single points on r²SCAN's structures, in the DFT code (288 atoms): 196 s on one H100.", "PBEsol search for the perfect crystal's volume, in the DFT code (4 atoms): 5 s on 8 vCPUs (AMD EPYC).", "PBEsol single points on r²SCAN's structures, in the DFT code, 4 runs (288 atoms): 875 to 2,547 s each on 16 vCPUs (AMD EPYC, Intel Xeon)."]}